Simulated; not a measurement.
{"series": "O replaced by 2 F (1/2 for each (1×1) cell), on bare (110) faces of the class: oxide", "what_changes": "the material, and with it the slab's cell and thickness", "about": "These values are gathered from the members' own records, and the series may have further members that aren't given here. A pair of members is compared in the methods that have both. The methods disagree on it if two put it in opposite orders, each by more than any stated margin, and it's otherwise too close to tell if one is within that margin. Signs are counted likewise. A percentage is null where the mean size is within the margin. Agreement between methods doesn't show that they're right.", "quantities": [{"quantity": "the mean energy of O(surface) + 2 HF(g) → 2 F(surface) + H₂O(g), in eV", "methods_and_checks": ["r²SCAN+rVV10, on the lowest structures that a search on learned potentials and DFT's relaxations found. A mean or a change counts from the starting surface. RPBE, rev-vdW-DF2 and HSE06 are single points on the r²SCAN+rVV10 structures and lattice, and of those only rev-vdW-DF2 has dispersion. The cell keeps the untreated lattice, so a modified layer can be strained. Energies have no zero-point, thermal or spin–orbit terms, and none is a barrier. These values haven't been checked against measurements."], "members": [{"member": "bare rutile GeO₂(110), at 2.8 per nm²", "note": "The added atoms lie on the surface, and break none of its back bonds.", "r²SCAN+rVV10": -1.6, "RPBE": -0.93, "rev-vdW-DF2": -1.26, "HSE06": -1.3}, {"member": "bare rutile SnO₂(110), at 2.3 per nm²", "note": "The added atoms lie on the surface, and break none of its back bonds.", "r²SCAN+rVV10": -2.15, "RPBE": -1.47, "rev-vdW-DF2": -1.75, "HSE06": -1.87}, {"member": "bare rutile TiO₂(110), at 2.6 per nm²", "note": "The added atoms lie on the surface, and break none of its back bonds.", "r²SCAN+rVV10": -1.86, "RPBE": -1.28, "rev-vdW-DF2": -1.61, "HSE06": -1.59}], "agreement": {"margin": 0.03, "all methods": {"on_each_member's_sign": {"agree": 3, "disagree": 0}, "on_each_pair's_order": {"agree": 3, "disagree": 0}}, "RPBE against r²SCAN+rVV10": {"on_each_member's_sign": {"agree": 3, "disagree": 0}, "on_each_pair's_order": {"agree": 3, "disagree": 0}, "mean_difference": 0.643, "mean_absolute_difference_as_percent_of_the_mean_size": 34.4, "mean_absolute_difference_in_changes_between_members_as_percent_of_their_mean_size": 18.2}, "rev-vdW-DF2 against r²SCAN+rVV10": {"on_each_member's_sign": {"agree": 3, "disagree": 0}, "on_each_pair's_order": {"agree": 3, "disagree": 0}, "mean_difference": 0.33, "mean_absolute_difference_as_percent_of_the_mean_size": 17.6, "mean_absolute_difference_in_changes_between_members_as_percent_of_their_mean_size": 27.3}, "HSE06 against r²SCAN+rVV10": {"on_each_member's_sign": {"agree": 3, "disagree": 0}, "on_each_pair's_order": {"agree": 3, "disagree": 0}, "mean_difference": 0.283, "mean_absolute_difference_as_percent_of_the_mean_size": 15.2, "mean_absolute_difference_in_changes_between_members_as_percent_of_their_mean_size": 5.5}}}, {"quantity": "the rise of the vacuum level over the slab's inside, in eV", "methods_and_checks": ["r²SCAN+rVV10, on the lowest structures that a search on learned potentials and DFT's relaxations found. A mean or a change counts from the starting surface. RPBE, rev-vdW-DF2 and HSE06 are single points on the r²SCAN+rVV10 structures and lattice, and of those only rev-vdW-DF2 has dispersion. The cell keeps the untreated lattice, so a modified layer can be strained. Energies have no zero-point, thermal or spin–orbit terms, and none is a barrier. These values haven't been checked against measurements."], "members": [{"member": "bare rutile GeO₂(110), at 2.8 per nm²", "r²SCAN+rVV10": 0.71, "RPBE": 0.73, "rev-vdW-DF2": 0.71, "HSE06": 0.75}, {"member": "bare rutile SnO₂(110), at 2.3 per nm²", "r²SCAN+rVV10": 0.83, "RPBE": 0.86, "rev-vdW-DF2": 0.85, "HSE06": 0.85}, {"member": "bare rutile TiO₂(110), at 2.6 per nm²", "r²SCAN+rVV10": 0.89, "RPBE": 0.89, "rev-vdW-DF2": 0.85, "HSE06": 0.94}], "agreement": {"margin": 0.03, "all methods": {"on_each_member's_sign": {"agree": 3, "disagree": 0}, "on_each_pair's_order": {"agree": 2, "disagree": 0, "too_close_to_tell": 1}}, "RPBE against r²SCAN+rVV10": {"on_each_member's_sign": {"agree": 3, "disagree": 0}, "on_each_pair's_order": {"agree": 2, "disagree": 0, "too_close_to_tell": 1}, "mean_difference": 0.0167, "mean_absolute_difference_as_percent_of_the_mean_size": 2.1, "mean_absolute_difference_in_changes_between_members_as_percent_of_their_mean_size": 16.7}, "rev-vdW-DF2 against r²SCAN+rVV10": {"on_each_member's_sign": {"agree": 3, "disagree": 0}, "on_each_pair's_order": {"agree": 2, "disagree": 0, "too_close_to_tell": 1}, "mean_difference": -0.00667, "mean_absolute_difference_as_percent_of_the_mean_size": 2.5, "mean_absolute_difference_in_changes_between_members_as_percent_of_their_mean_size": 33.3}, "HSE06 against r²SCAN+rVV10": {"on_each_member's_sign": {"agree": 3, "disagree": 0}, "on_each_pair's_order": {"agree": 3, "disagree": 0}, "mean_difference": 0.0367, "mean_absolute_difference_as_percent_of_the_mean_size": 4.5, "mean_absolute_difference_in_changes_between_members_as_percent_of_their_mean_size": 16.7}}}]}